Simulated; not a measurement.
{"formula": "Rh3AuGe4", "space_group": "Pm", "property": "orbital make-up of the electronic states", "method": {"name": "r²SCAN, with Löwdin's projections of the states", "program": "our DFT code", "known_error": "In our tests on 61 crystals, our DFT code and VASP agreed within 0.05 eV on a centre and 1 point on a share nine times in ten, but another choice of orbitals often changes a share by 10 to 60% of itself, and typically moves a centre by 0.1 eV, or by 0.3 for an early metal's d and 0.7 for a metal's p."}, "notes": ["Our DFT code projects the states on free atoms' orbitals, made orthogonal by Löwdin's method, and our own script averages over energy, so counts and shares are approximate.", "A shell's centre is the mean energy of the middle 80% of its filled states, over all its element's atoms, and its marks are the means around their 10% and 90% points. Its count includes its share of the bonds, so a formally empty shell has one too.", "Energies are from the Fermi level, and states are counted down to −12 eV, or −17 for Ge 4s and Ge 4p. A shell may have gaps between its marks, so its centre is a mean and needn't be a level. Weight in a distant band can pull a mark far out, and the centre too.", "Densities of states are of both spins, and are converged to about 5%, except beside narrow peaks and in dips. Those at the Fermi level are averaged over about 0.1 eV, so beside a steep edge they take in its tail.", "The rest of the states lies in shells that aren't named, such as most elements' outer s, or in no orbital, as between the atoms. Most metals' empty p shells aren't projected on, so their neighbours' counts and shares take in part of that weight.", "These states are calculated without spin–orbit coupling, which would split Au 5d."], "values": {"filled_shells": {"Rh 4d": {"electrons_per_atom": 8.4, "centre_eV": -3.01, "lower_mark_eV": -5.6, "upper_mark_eV": -1.3}, "Au 5d": {"electrons_per_atom": 9.5, "centre_eV": -5.66, "lower_mark_eV": -7.1, "upper_mark_eV": -3.5}, "Ge 4s": {"electrons_per_atom": 1.4, "centre_eV": -9.16, "lower_mark_eV": -11.3, "upper_mark_eV": -3.5}, "Ge 4p": {"electrons_per_atom": 2.6, "centre_eV": -4.01, "lower_mark_eV": -7.7, "upper_mark_eV": -1.0}}, "states_at_the_fermi_level_per_eV_per_atom": 0.19, "mean_states_per_eV_per_atom_in_ranges_from_the_fermi_level": {"−1.5 to 0 eV": 0.47, "−0.3 to 0 eV": 0.17, "0 to 0.3 eV": 0.3, "0 to 1.5 eV": 0.32}, "shares_at_the_fermi_level_percent": {"Rh 4d": 46, "Ge 4p": 37, "Ge 4s": 7, "Au 5d": 4, "the rest": 6}, "states_at_the_fermi_level_per_eV_per_atom_of_its_element": {"Rh 4d": 0.24, "Au 5d": 0.058, "Ge 4s": 0.027, "Ge 4p": 0.15}}, "structure": {"cell": {"a": 5.579, "b": 3.615, "c": 6.294, "beta": 90.6}, "sites": [["Rh", "1a", 0, 0, 0], ["Rh", "1a", 0.4971, 0, 0.9057], ["Rh", "1b", 0.4998, 0.5, 0.5117], ["Au", "1b", 0.0048, 0.5, 0.397], ["Ge", "1a", 0.3341, 0, 0.2771], ["Ge", "1a", 0.7974, 0, 0.6366], ["Ge", "1b", 0.2018, 0.5, 0.8005], ["Ge", "1b", 0.6847, 0.5, 0.1142]], "relaxed_in": "r²SCAN", "starting_structure": "a guess, made by putting other elements into another crystal's structure, and relaxing or resizing it with learned potentials"}, "ground_state": {"method": "r²SCAN", "program": "our DFT code", "energy_above_hull_meV_per_atom": 0, "magnetic_order": "none"}, "notes_on_the_results": {"notes": ["Within 1.5 eV of the Fermi level the density of states, per eV and atom and averaged over about 0.1 eV, is highest (0.82) at −1.30 eV. Within 1.5 eV of the Fermi level it is lowest (0.17) at −0.15 eV."]}, "run_times": {"this_property": ["Our DFT code, r²SCAN single point with density of states (8 atoms, 420 k-points, 2,376-point k-mesh for the density of states): 73 s on 16 vCPUs (AMD EPYC)."]}}